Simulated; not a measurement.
{"material": "Fm-3m Cs₂TeCl₆(110) on Fm-3m PbSe(110)", "family": "junctions of semiconductors and insulators", "design": {"substrate": "PbSe", "film": "Cs2TeCl6", "fit": 1}, "method": "One abrupt interface between two stoichiometric slabs in vacuum, at 0 K, with the film strained to the substrate. Indices are on the axes of each space group's standard setting. Each crystal was relaxed beforehand in r²SCAN+rVV10 in VASP. The learned potential PET-MAD ranked its faces and endings, and with D3 chose the arrangement, and but for magnetic metals and some other magnets set the film's thinning and inner displacements and each slab's far face, which DFT holds as they are. r²SCAN+rVV10 in our DFT code (PAW, 480 eV, dipole correction) relaxed up to 6 Å on each side of the interface, and the same atoms of each slab alone, for up to three pairs of endings. The values are those of the pair with the highest work of separation less the cost of its two cuts, which is the potential's less what the bare slabs gain in DFT. Band edges are those of the unstrained bulk crystals in HSE06, plus any spin–orbit shift, lined up by the atoms' potentials in each slab's middle, and followed to the interface along any field there. The spin–orbit shifts of PbSe are HSE06's own, on that build. They're how far the whole zone's edges move, against the mean potential, when the coupling is turned on. The spin–orbit shifts of Cs₂TeCl₆ are from r²SCAN in VASP.", "check_against_measurements": {"summary": "The valence offsets were compared with published measurements on 103 pairs, whatever face was measured, and the conduction offsets on 40, many of them derived from measured gaps. They were 0.91 and 0.93 eV off (root mean square). Half of the valence offsets were within 0.38 eV, but 19 missed by over 1 eV, and the worst by 3.9 eV. Sorted afterwards, those with a face that is said to be made neutral by a partly filled plane, or with a warning of a field, did no better than predicting no change, and those with a gap of over 6 eV were about 1.2 eV off. The work and the dipole are unchecked. About a fifth of the library was added after this comparison: most of its magnets, ordered alloys and semimetals, every crystal of over 24 atoms, and those with Pr, Nd or a noble gas.", "properties": {"valence offset": {"bar": "missed, with a mean error in a change of 0.92 eV, against a bar of 0.35 and 1.76 for predicting no change", "least_change_taken_as_resolved": "0.95 eV"}, "conduction offset": {"bar": "missed, with a mean error in a change of 0.70 eV, against a bar of 0.35 and 1.42 for predicting no change", "least_change_taken_as_resolved": "0.95 eV"}}}, "known_limit": "Our DFT code often warns that a k-mesh, which is shifted off Γ, lacks the crystal's symmetry. For 107 bulk crystals with that warning, the HSE06 gaps were within 0.1 eV of VASP's. Its effect on the slabs is untested.", "warnings": ["Nothing tests how far the two crystals would react in time, or whether this interface could be grown. Other faces, endings or oxygen contents can give very different values."], "caution": "Some of these results are doubtful; see the notes after them.", "substrate": {"formula": "PbSe", "space_group": "Fm-3m", "lattice_lengths_A": [6.145, 6.145, 6.145], "face": "(110)", "cells_in_the_ending": 1, "outer_planes_before_relaxing": "PbSe, PbSe at 2.2 Å", "on_the_relaxed_bare_face": "each element's outermost atom lies at a depth of 0.0 Å for Se and 0.0 Å for Pb", "hse06_gap_eV": 0.15, "r2scan_rvv10_gap_without_spin_orbit_coupling_eV": 0.57, "spin_orbit_coupling_included": true, "bare_ionisation_energy_eV": 4.62, "bare_electron_affinity_eV": 4.47}, "film": {"formula": "Cs2TeCl6", "space_group": "Fm-3m", "lattice_lengths_A": [10.383, 10.383, 10.383], "face": "(110)", "cells_in_the_ending": 1, "outer_planes_before_relaxing": "Cl₂, Cs₂TeCl₂ at 1.8 Å (the cut goes through a plane of Cl₄, and leaves it partly filled, with Cl₂)", "on_the_relaxed_bare_face": "each element's outermost atom lies at a depth of 0.0 Å for Cl, 1.7 Å for Te and 1.8 Å for Cs", "note": "The lattice lengths are the unstrained crystal's, and the bare levels the strained film's.", "hse06_gap_eV": 3.19, "r2scan_rvv10_gap_without_spin_orbit_coupling_eV": 2.78, "spin_orbit_coupling_included": true, "bare_ionisation_energy_eV": 6.92, "bare_electron_affinity_eV": 3.73}, "fit": "1 cell of Cs₂TeCl₆(110) on 3 of PbSe(110), with [1-10] along [1-1-2], in 80.1 Å² and 111 atoms; the film is strained by +2.5% and +2.5% in the plane and −1.2% along its normal", "values": {"valence_offset_eV": -2.17, "conduction_offset_eV": 0.86, "work_of_separation_J_per_m2": 0.38, "shortest_distance_across_A": 2.53, "interface_dipole_eV": 0.12, "alignment": "straddling (type I), with the lower conduction edge in PbSe and the higher valence edge in PbSe"}, "standard_errors": {}, "definitions": {"valence_offset_eV": "The film's valence edge less the substrate's.", "conduction_offset_eV": "The film's conduction edge less the substrate's.", "work_of_separation_J_per_m2": "The energy to part the interface into two relaxed slabs, with the film still strained.", "shortest_distance_across_A": "The shortest distance between an atom of the substrate and one of the film.", "interface_dipole_eV": "How far joining raises the film's levels against the substrate's, from where a common vacuum level puts them."}, "search": ["the learned potential PET-MAD, with D3's dispersion, relaxed 32 placings, and has a work of separation of 0.41 J/m² for this one", "PbSe ends, before relaxing and in one cell of its face, in PbSe, PbSe at 2.2 Å", "Cs₂TeCl₆ ends, before relaxing and in one cell of its face, in Cl₂, Cs₂TeCl₂ at 1.8 Å (the cut goes through a plane of Cl₄, and leaves it partly filled, with Cl₂)"], "other_endings": [], "bonding": "shortest distance across 2.53 Å (Te–Se, the film's atom first); contacts within 1.17 times their covalent radii and 0.7 Å of both atoms' shortest: Te–Se 1.2 per nm² at 2.53 Å, Cl–Pb 2.5 per nm² at 2.82–2.89 Å, Cs–Se 1.2 per nm² at 3.66 Å", "structure": {"cell_A": [[4.345, 6.145, 0.0], [-8.69, 6.145, 0.0], [0.0, 0.0, 56.0]], "symbols": "Pb Se Pb Se Pb Se Pb Se Pb Se Pb Se Pb Se Pb Se Pb Se Pb Se Pb Se Pb Se Pb Se Pb Se Pb Se Pb Se Pb Se Pb Se Pb Se Pb Se Pb Se Pb Se Pb Se Pb Se Pb Se Pb Se Pb Se Pb Se Pb Se Pb Se Pb Se Pb Se Pb Se Cl Cl Cs Cs Te Cl Cl Cl Cl Cl Cl Cs Cs Te Cl Cl Cl Cl Cl Cl Cs Cs Te Cl Cl Cl Cl Cl Cl Cs Cs Te Cl Cl Cl Cl Cl Cl Cs Cs Te Cl Cl Cl Cl", "substrate_atoms": 66, "positions_from_the_learned_potential_A": [[-4.34, 6.34, 7.23], [-4.35, 9.13, 7.19], [-2.18, 9.23, 9.13], [-2.17, 6.14, 9.16], [-4.34, 6.17, 11.54], [-4.34, 9.18, 11.54], [-2.17, 9.22, 13.62], [-2.17, 6.14, 13.62], [-4.35, 6.14, 15.79], [-4.35, 9.22, 15.79], [-2.17, 9.22, 17.97], [-2.17, 6.14, 17.97], [-4.35, 6.14, 20.14], [-4.35, 9.22, 20.14], [-2.17, 9.22, 22.31], [-2.17, 6.14, 22.31], [-4.36, 6.2, 24.47], [-4.35, 9.22, 24.37], [-2.08, 9.21, 26.71], [-2.11, 6.16, 26.6], [-4.29, 5.99, 28.57], [-4.37, 9.17, 29.33], [0.0, 0.2, 7.23], [-0.0, 2.99, 7.19], [2.17, 3.08, 9.13], [-6.52, 6.14, 9.16], [0.0, 0.03, 11.54], [0.0, 3.04, 11.54], [2.17, 3.07, 13.62], [-6.52, 6.14, 13.62], [0.0, 0.0, 15.79], [0.0, 3.07, 15.79], [2.17, 3.07, 17.97], [-6.52, 6.14, 17.97], [0.0, 0.0, 20.14], [0.0, 3.07, 20.14], [2.17, 3.07, 22.31], [-6.52, 6.14, 22.31], [-4.35, 12.24, 24.48], [0.11, 3.06, 24.5], [2.04, 3.07, 26.81], [-6.55, 6.15, 26.64], [-0.12, 0.21, 28.84], [-0.02, 3.07, 28.76], [0.0, 6.34, 7.23], [-0.0, 9.13, 7.19], [-2.18, 3.08, 9.13], [2.17, 6.14, 9.16], [0.0, 6.17, 11.54], [0.0, 9.18, 11.54], [-2.17, 3.07, 13.62], [2.17, 6.14, 13.62], [0.0, 6.14, 15.79], [-4.35, 3.07, 15.79], [-2.17, 3.07, 17.97], [2.17, 6.14, 17.97], [0.0, 6.14, 20.14], [-4.35, 3.07, 20.14], [-2.17, 3.07, 22.31], [2.17, 6.14, 22.31], [0.0, 6.14, 24.48], [-0.1, 9.22, 24.49], [-2.16, 3.06, 26.76], [2.13, 6.13, 26.77], [-0.03, 6.2, 28.94], [-0.01, 9.22, 28.7], [-5.55, 6.62, 48.81], [-3.38, 9.7, 48.81], [0.05, 0.37, 46.98], [-4.63, 3.67, 46.97], [-4.47, 8.16, 47.12], [-2.37, 6.69, 47.05], [2.13, 3.49, 47.05], [-3.43, 9.63, 45.25], [-5.5, 6.69, 45.25], [1.03, 6.7, 45.28], [-1.27, 3.49, 45.28], [-2.28, 6.61, 43.45], [2.04, 3.57, 43.45], [-2.29, 2.02, 43.45], [-0.18, 0.55, 43.45], [-4.4, 3.49, 43.45], [-1.23, 3.5, 41.66], [0.99, 6.68, 41.66], [-5.53, 6.68, 41.61], [-3.4, 9.64, 41.6], [-0.1, 0.47, 39.82], [-4.47, 3.57, 39.82], [-4.46, 8.16, 39.82], [-2.36, 6.69, 39.82], [2.12, 3.49, 39.82], [-3.4, 9.65, 38.03], [-5.53, 6.68, 38.03], [0.99, 6.68, 37.98], [-1.23, 3.5, 37.98], [-2.29, 6.64, 36.15], [2.12, 3.45, 36.2], [-2.28, 1.99, 36.23], [-0.2, 0.46, 36.38], [-4.35, 3.46, 36.12], [-1.1, 3.5, 34.41], [1.05, 6.62, 34.39], [-5.1, 6.72, 34.05], [-3.03, 9.51, 33.0], [0.15, 0.5, 33.09], [-3.95, 3.51, 32.38], [-4.59, 8.13, 31.65], [-2.4, 6.31, 30.95], [2.23, 3.38, 32.35], [2.1, 6.71, 30.74], [-6.31, 6.11, 30.68]], "relaxed_positions_A": [[-4.34, 6.34, 7.23], [-4.35, 9.13, 7.19], [-2.18, 9.23, 9.13], [-2.17, 6.14, 9.16], [-4.34, 6.17, 11.54], [-4.34, 9.18, 11.54], [-2.17, 9.22, 13.62], [-2.17, 6.14, 13.62], [-4.35, 6.14, 15.79], [-4.35, 9.22, 15.79], [-2.17, 9.22, 17.97], [-2.17, 6.14, 17.97], [-4.35, 6.14, 20.14], [-4.35, 9.22, 20.14], [-2.17, 9.22, 22.31], [-2.17, 6.14, 22.31], [-4.36, 6.2, 24.45], [-4.35, 9.23, 24.4], [-2.08, 9.21, 26.69], [-2.1, 6.16, 26.58], [-4.29, 6.0, 28.54], [-4.32, 9.17, 29.37], [0.0, 0.2, 7.23], [-0.0, 2.99, 7.19], [2.17, 3.08, 9.13], [-6.52, 6.14, 9.16], [0.0, 0.03, 11.54], [0.0, 3.04, 11.54], [2.17, 3.07, 13.62], [-6.52, 6.14, 13.62], [0.0, 0.0, 15.79], [0.0, 3.07, 15.79], [2.17, 3.07, 17.97], [-6.52, 6.14, 17.97], [0.0, 0.0, 20.14], [0.0, 3.07, 20.14], [2.17, 3.07, 22.31], [-6.52, 6.14, 22.31], [-4.33, 12.24, 24.44], [0.1, 3.07, 24.51], [2.06, 3.08, 26.79], [-6.56, 6.15, 26.65], [-0.12, 0.25, 28.82], [-0.0, 3.1, 28.77], [0.0, 6.34, 7.23], [-0.0, 9.13, 7.19], [-2.18, 3.08, 9.13], [2.17, 6.14, 9.16], [0.0, 6.17, 11.54], [0.0, 9.18, 11.54], [-2.17, 3.07, 13.62], [2.17, 6.14, 13.62], [0.0, 6.14, 15.79], [-4.35, 3.07, 15.79], [-2.17, 3.07, 17.97], [2.17, 6.14, 17.97], [0.0, 6.14, 20.14], [-4.35, 3.07, 20.14], [-2.17, 3.07, 22.31], [2.17, 6.14, 22.31], [0.01, 6.15, 24.44], [-0.08, 9.23, 24.5], [-2.13, 3.08, 26.76], [2.13, 6.15, 26.76], [0.0, 6.24, 28.86], [-0.01, 9.23, 28.69], [-5.57, 6.58, 48.74], [-3.41, 9.65, 48.75], [0.02, 0.33, 46.91], [-4.65, 3.63, 46.9], [-4.49, 8.12, 47.06], [-2.4, 6.65, 46.99], [2.11, 3.45, 46.99], [-3.45, 9.59, 45.19], [-5.53, 6.65, 45.18], [1.0, 6.65, 45.22], [-1.29, 3.44, 45.22], [-2.3, 6.57, 43.38], [2.02, 3.52, 43.38], [-2.31, 1.97, 43.38], [-0.21, 0.51, 43.38], [-4.42, 3.45, 43.38], [-1.25, 3.46, 41.6], [0.97, 6.64, 41.6], [-5.55, 6.64, 41.54], [-3.42, 9.6, 41.54], [-0.13, 0.43, 39.75], [-4.5, 3.52, 39.76], [-4.49, 8.12, 39.75], [-2.38, 6.65, 39.75], [2.1, 3.45, 39.76], [-3.42, 9.6, 37.97], [-5.55, 6.64, 37.97], [0.97, 6.64, 37.91], [-1.25, 3.46, 37.91], [-2.32, 6.58, 36.02], [2.13, 3.37, 36.01], [-2.31, 1.95, 36.16], [-0.21, 0.42, 36.32], [-4.37, 3.42, 36.08], [-1.14, 3.45, 34.36], [1.04, 6.58, 34.35], [-5.18, 6.67, 34.12], [-3.04, 9.47, 33.11], [0.13, 0.45, 33.01], [-4.04, 3.5, 32.31], [-4.57, 8.12, 31.65], [-2.42, 6.4, 31.05], [2.24, 3.4, 32.33], [2.07, 6.77, 30.71], [-6.27, 6.11, 30.69]], "largest_force_eV_per_A": 0.07}, "notes_on_the_results": {"warnings": ["Spin–orbit coupling may close or invert PbSe's gap, so its edges may be out by a few tenths of an eV.", "Cs₂TeCl₆'s bare levels, and so the dipole, are those of its partly filled plane, and may be far from a real surface's. So may the line-up, where the crystals hardly bond.", "The joined cell has rearranged, moving an atom of Cl in Cs₂TeCl₆ by 4.6 Å, and another search could end elsewhere.", "The crystals have begun to react or mix, and the values include that. These atoms have lost at least half of their shortest bonds to their own crystal, and are bonded to the other: 1 Cl of Cs₂TeCl₆ (from Te to Pb).", "The comparison with measurements had no search of the whole zone, and took every spin–orbit shift from r²SCAN, so it doesn't test how the edges of PbSe are found here."]}, "run_times": ["structure search with the learned potential PET-MAD and D3 (111 atoms): 188 s on 16 vCPUs (AMD EPYC).", "r²SCAN+rVV10 potentials and edges of a bulk crystal in our DFT code, 2 runs (2 to 9 atoms): 4 to 7 s each on 16 vCPUs (AMD EPYC).", "HSE06 band edges of a bulk crystal in our DFT code, 2 runs (2 to 9 atoms): 6 to 10 s each on 16 vCPUs (AMD EPYC).", "r²SCAN+rVV10 relaxation of a slab in our DFT code, 3 runs (45 to 111 atoms): 30 to 404 s each on 16 vCPUs (AMD EPYC).", "r²SCAN+rVV10 single point of a slab in our DFT code, 3 runs (45 to 111 atoms): 21 to 114 s each on 16 vCPUs (AMD EPYC).", "HSE06 band edges of PbSe, at listed points and over the zone, in our DFT code (2 atoms): 9 s on 16 vCPUs (Intel Xeon).", "HSE06 band edges of PbSe over the zone, without and with spin–orbit coupling, each started from r²SCAN, in our DFT code (2 atoms): 41 s on 16 vCPUs (Intel Xeon).", "HSE06 band edges of Cs₂TeCl₆, at listed points and over the zone, in our DFT code (9 atoms): 17 s on 16 vCPUs (AMD EPYC)."]}